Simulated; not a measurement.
{"material": "Fm-3m PbSe(111) on Pc Ag₂ZnSiS₄(010)", "family": "junctions of semiconductors and insulators", "design": {"substrate": "Ag2ZnSiS4", "film": "PbSe", "fit": 1}, "method": "One abrupt interface between two stoichiometric slabs in vacuum, at 0 K, with the film strained to the substrate. Indices are on the axes of each space group's standard setting. Each crystal was relaxed beforehand in r²SCAN+rVV10 in VASP. The learned potential PET-MAD ranked its faces and endings, and with D3 chose the arrangement, and but for magnetic metals and some other magnets set the film's thinning and inner displacements and each slab's far face, which DFT holds as they are. r²SCAN+rVV10 in our DFT code (PAW, 480 eV, dipole correction) relaxed up to 6 Å on each side of the interface, and the same atoms of each slab alone, for up to three pairs of endings. The values are those of the pair with the highest work of separation less the cost of its two cuts, which is the potential's less what the bare slabs gain in DFT. Band edges are those of the unstrained bulk crystals in HSE06, plus any spin–orbit shift, lined up by the atoms' potentials in each slab's middle, and followed to the interface along any field there. The spin–orbit shifts of PbSe are HSE06's own, on that build. They're how far the whole zone's edges move, against the mean potential, when the coupling is turned on. The spin–orbit shifts of Ag₂ZnSiS₄ are from r²SCAN in VASP.", "check_against_measurements": {"summary": "The valence offsets were compared with published measurements on 103 pairs, whatever face was measured, and the conduction offsets on 40, many of them derived from measured gaps. They were 0.91 and 0.93 eV off (root mean square). Half of the valence offsets were within 0.38 eV, but 19 missed by over 1 eV, and the worst by 3.9 eV. Sorted afterwards, those with a face that is said to be made neutral by a partly filled plane, or with a warning of a field, did no better than predicting no change, and those with a gap of over 6 eV were about 1.2 eV off. The work and the dipole are unchecked. About a fifth of the library was added after this comparison: most of its magnets, ordered alloys and semimetals, every crystal of over 24 atoms, and those with Pr, Nd or a noble gas.", "properties": {"valence offset": {"bar": "missed, with a mean error in a change of 0.92 eV, against a bar of 0.35 and 1.76 for predicting no change", "least_change_taken_as_resolved": "0.95 eV"}, "conduction offset": {"bar": "missed, with a mean error in a change of 0.70 eV, against a bar of 0.35 and 1.42 for predicting no change", "least_change_taken_as_resolved": "0.95 eV"}}}, "known_limit": "Our DFT code often warns that a k-mesh, which is shifted off Γ, lacks the crystal's symmetry. For 107 bulk crystals with that warning, the HSE06 gaps were within 0.1 eV of VASP's. Its effect on the slabs is untested.", "warnings": ["Nothing tests how far the two crystals would react in time, or whether this interface could be grown. Other faces, endings or oxygen contents can give very different values."], "caution": "Some of these results are doubtful; see the notes after them.", "substrate": {"formula": "Ag2ZnSiS4", "space_group": "Pc", "lattice_lengths_A": [6.402, 6.529, 10.095], "face": "(010)", "cells_in_the_ending": 1, "outer_planes_before_relaxing": "AgZnS₂, SiS at 1.0 Å, AgS at 1.3 Å", "on_the_relaxed_bare_face": "each element's outermost atom lies at a depth of 0.0 Å for S, 0.9 Å for Ag, 1.1 Å for Zn and 1.1 Å for Si", "hse06_gap_eV": 2.98, "r2scan_rvv10_gap_without_spin_orbit_coupling_eV": 2.24, "spin_orbit_coupling_included": true, "bare_ionisation_energy_eV": 6.68, "bare_electron_affinity_eV": 3.7}, "film": {"formula": "PbSe", "space_group": "Fm-3m", "lattice_lengths_A": [6.145, 6.145, 6.145], "face": "(111)", "cells_in_the_ending": 2, "outer_planes_before_relaxing": "Pb, Se₂ at 1.8 Å", "on_the_relaxed_bare_face": "each element's outermost atom lies at a depth of 0.0 Å for Pb and 1.3 Å for Se", "note": "The lattice lengths are the unstrained crystal's, and the bare levels the strained film's.", "hse06_gap_eV": 0.15, "r2scan_rvv10_gap_without_spin_orbit_coupling_eV": 0.57, "spin_orbit_coupling_included": true, "bare_ionisation_energy_eV": 4.15, "bare_electron_affinity_eV": 3.99}, "fit": "6 cells of PbSe(111) on 2 of Ag₂ZnSiS₄(010), with [11-2] along [101], in 100.6 Å² and 180 atoms; the film is strained by +4.4% and −1.8% in the plane and −1.4% along its normal", "values": {"valence_offset_eV": 2.28, "conduction_offset_eV": -0.55, "work_of_separation_J_per_m2": 0.26, "shortest_distance_across_A": 3.11, "interface_dipole_eV": -0.26, "alignment": "straddling (type I), with the lower conduction edge in PbSe and the higher valence edge in PbSe"}, "standard_errors": {}, "definitions": {"valence_offset_eV": "The film's valence edge less the substrate's.", "conduction_offset_eV": "The film's conduction edge less the substrate's.", "work_of_separation_J_per_m2": "The energy to part the interface into two relaxed slabs, with the film still strained.", "shortest_distance_across_A": "The shortest distance between an atom of the substrate and one of the film.", "interface_dipole_eV": "How far joining raises the film's levels against the substrate's, from where a common vacuum level puts them."}, "search": ["the learned potential PET-MAD, with D3's dispersion, relaxed 32 placings, and has a work of separation of 0.33 J/m² for this one", "Ag₂ZnSiS₄ ends, before relaxing and in one cell of its face, in AgZnS₂, SiS at 1.0 Å, AgS at 1.3 Å", "PbSe(111) is made neutral by a partly filled outer plane, and ends, before relaxing and in 2 cells of its face, in Pb, Se₂ at 1.8 Å"], "other_endings": [], "bonding": "shortest distance across 3.11 Å (Pb–S, the film's atom first); contacts within 1.17 times their covalent radii and 0.7 Å of both atoms' shortest: Pb–Ag 2.0 per nm² at 3.11–3.31 Å", "structure": {"cell_A": [[-0.065, 7.858, 0.0], [-12.804, 0.0, 0.0], [0.0, 0.0, 57.6]], "symbols": "S Ag S Zn S Si Ag S S Ag Si S Zn S Ag S S Ag S Zn S Si Ag S S Ag Si S Zn S Ag S S Ag S Zn S Si Ag S S Ag Si S Zn S Ag S S Ag S Zn S Si Ag S S Ag Si S Zn S Ag S S Ag S Zn S Si Ag S S Ag Si S Zn S Ag S S Ag S Zn S Si Ag S S Ag Si S Zn S Ag S Pb Se Se Pb Pb Se Se Pb Pb Se Se Pb Pb Se Se Pb Pb Se Se Pb Pb Se Se Pb Pb Se Se Pb Pb Se Se Pb Pb Se Se Pb Pb Se Se Pb Pb Se Se Pb Pb Se Se Pb Pb Se Se Pb Pb Se Se Pb Pb Se Se Pb Pb Se Se Pb Pb Se Se Pb Pb Se Se Pb Pb Se Se Pb Pb Se Se Pb Pb Se Se Pb", "substrate_atoms": 96, "positions_from_the_learned_potential_A": [[-2.71, 6.22, 6.85], [-0.47, 5.83, 7.73], [-2.36, 1.84, 7.18], [-0.25, 1.88, 7.92], [-5.32, 0.06, 7.78], [-3.16, 0.03, 7.99], [-3.05, 4.12, 8.2], [-5.66, 3.83, 8.55], [-2.61, 7.84, 10.08], [-6.47, 7.83, 10.13], [-6.39, 3.99, 10.55], [-2.12, 4.07, 10.62], [-3.21, 5.99, 11.33], [-5.55, 5.76, 11.38], [-3.32, 1.98, 11.39], [-5.81, 2.17, 11.52], [-2.62, 6.13, 13.6], [-0.14, 5.9, 13.74], [-2.35, 1.79, 13.76], [-0.02, 2.03, 13.77], [-5.31, 0.14, 14.53], [-3.19, 0.04, 14.63], [-3.23, 3.93, 14.83], [-5.75, 3.87, 15.0], [-2.59, 7.8, 16.65], [-6.47, 7.86, 16.82], [-6.42, 3.97, 17.03], [-2.14, 4.07, 17.13], [-3.26, 5.96, 17.88], [-5.58, 5.72, 17.9], [-3.31, 1.98, 17.92], [-5.79, 2.2, 18.05], [-2.65, 6.12, 20.14], [-0.16, 6.0, 20.22], [-2.34, 1.89, 20.31], [-12.8, 2.11, 20.3], [-5.3, 0.21, 21.03], [-3.17, 0.09, 21.07], [-3.29, 3.96, 21.55], [-5.85, 4.01, 21.52], [-2.52, 7.74, 23.09], [-6.42, 7.78, 23.34], [-6.44, 3.93, 23.59], [-2.19, 4.09, 23.93], [-3.58, 5.86, 23.71], [-5.65, 5.66, 24.57], [-3.44, 1.96, 23.98], [-5.81, 2.17, 24.52], [-9.11, 6.22, 6.85], [-6.87, 5.83, 7.73], [-8.76, 1.84, 7.18], [-6.65, 1.88, 7.92], [-11.72, 0.06, 7.78], [-9.57, 0.03, 7.99], [-9.45, 4.12, 8.2], [-12.06, 3.83, 8.55], [-9.02, 7.84, 10.08], [-12.87, 7.83, 10.13], [-12.8, 3.99, 10.55], [-8.52, 4.07, 10.62], [-9.61, 5.99, 11.33], [-11.95, 5.76, 11.38], [-9.72, 1.98, 11.39], [-12.21, 2.17, 11.52], [-9.03, 6.13, 13.6], [-6.54, 5.9, 13.74], [-8.75, 1.79, 13.76], [-6.43, 2.03, 13.77], [-11.71, 0.14, 14.53], [-9.59, 0.04, 14.63], [-9.64, 3.93, 14.83], [-12.16, 3.87, 15.0], [-8.99, 7.8, 16.65], [-12.87, 7.86, 16.82], [-12.82, 3.97, 17.03], [-8.54, 4.07, 17.13], [-9.66, 5.96, 17.88], [-11.98, 5.72, 17.9], [-9.71, 1.98, 17.92], [-12.19, 2.2, 18.05], [-9.09, 6.1, 20.17], [-6.6, 6.05, 20.19], [-8.74, 1.84, 20.32], [-6.39, 2.12, 20.29], [-11.72, 0.21, 21.08], [-9.6, 0.07, 21.11], [-9.67, 3.9, 21.58], [-12.22, 3.98, 21.57], [-8.97, 7.74, 23.16], [-12.74, 7.78, 23.44], [-0.06, 3.97, 23.62], [-8.57, 3.94, 23.97], [-9.89, 5.76, 23.75], [-11.97, 5.66, 24.6], [-10.1, 1.91, 23.97], [-12.45, 2.19, 24.66], [-0.36, 1.13, 50.75], [-0.4, 6.7, 49.21], [-11.02, 2.43, 49.36], [-0.37, 3.98, 47.47], [-11.01, 0.0, 47.55], [-0.34, 1.52, 45.71], [-11.04, 5.24, 45.8], [-0.37, 6.74, 44.0], [-11.01, 2.81, 44.0], [-0.35, 4.12, 42.25], [-10.99, 0.19, 42.25], [-0.33, 1.5, 40.5], [-11.03, 5.43, 40.5], [-0.37, 6.74, 38.75], [-11.01, 2.81, 38.75], [-0.35, 4.12, 37.0], [-10.99, 0.19, 37.0], [-0.33, 1.5, 35.25], [-11.03, 5.43, 35.25], [-0.37, 6.74, 33.5], [-11.01, 2.81, 33.5], [-0.38, 4.27, 31.79], [-11.0, 0.16, 31.84], [-0.3, 1.71, 29.96], [-11.01, 5.54, 30.0], [-0.4, 7.13, 28.16], [-10.94, 2.85, 28.34], [-10.92, 0.51, 26.86], [-8.89, 1.13, 50.75], [-8.94, 6.7, 49.21], [-6.76, 2.43, 49.36], [-8.91, 3.98, 47.47], [-6.74, 0.0, 47.55], [-8.88, 1.52, 45.71], [-6.77, 5.24, 45.8], [-8.91, 6.74, 44.0], [-6.74, 2.81, 44.0], [-8.89, 4.12, 42.25], [-6.72, 0.19, 42.25], [-8.87, 1.5, 40.5], [-6.76, 5.43, 40.5], [-8.91, 6.74, 38.75], [-6.74, 2.81, 38.75], [-8.89, 4.12, 37.0], [-6.72, 0.19, 37.0], [-8.87, 1.5, 35.25], [-6.76, 5.43, 35.25], [-8.91, 6.74, 33.5], [-6.74, 2.81, 33.5], [-8.88, 4.31, 31.73], [-6.69, 0.16, 31.84], [-8.84, 1.66, 30.01], [-6.74, 5.53, 29.99], [-8.93, 6.96, 28.33], [-6.74, 2.84, 28.35], [-6.75, 0.48, 26.85], [-4.62, 1.13, 50.75], [-4.67, 6.7, 49.21], [-2.49, 2.43, 49.36], [-4.64, 3.98, 47.47], [-2.47, 0.0, 47.55], [-4.61, 1.52, 45.71], [-2.5, 5.24, 45.8], [-4.64, 6.74, 44.0], [-2.48, 2.81, 44.0], [-4.62, 4.12, 42.25], [-2.45, 0.19, 42.25], [-4.6, 1.5, 40.5], [-2.5, 5.43, 40.5], [-4.64, 6.74, 38.75], [-2.48, 2.81, 38.75], [-4.62, 4.12, 37.0], [-2.45, 0.19, 37.0], [-4.6, 1.5, 35.25], [-2.5, 5.43, 35.25], [-4.64, 6.74, 33.5], [-2.48, 2.81, 33.5], [-4.59, 4.28, 31.76], [-2.44, 0.17, 31.83], [-4.57, 1.69, 29.94], [-2.48, 5.58, 30.02], [-4.55, 7.13, 28.14], [-2.44, 2.93, 28.34], [-2.38, 0.7, 26.74]], "relaxed_positions_A": [[-2.71, 6.22, 6.85], [-0.47, 5.83, 7.73], [-2.36, 1.84, 7.18], [-0.25, 1.88, 7.92], [-5.32, 0.06, 7.78], [-3.16, 0.03, 7.99], [-3.05, 4.12, 8.2], [-5.66, 3.83, 8.55], [-2.61, 7.84, 10.08], [-6.47, 7.83, 10.13], [-6.39, 3.99, 10.55], [-2.12, 4.07, 10.62], [-3.21, 5.99, 11.33], [-5.55, 5.76, 11.38], [-3.32, 1.98, 11.39], [-5.81, 2.17, 11.52], [-2.62, 6.13, 13.6], [-0.14, 5.9, 13.74], [-2.35, 1.79, 13.76], [-0.02, 2.03, 13.77], [-5.31, 0.14, 14.53], [-3.19, 0.04, 14.63], [-3.23, 3.93, 14.83], [-5.75, 3.87, 15.0], [-2.59, 7.8, 16.65], [-6.47, 7.86, 16.82], [-6.42, 3.97, 17.03], [-2.14, 4.07, 17.13], [-3.26, 5.96, 17.88], [-5.58, 5.72, 17.9], [-3.31, 1.98, 17.92], [-5.79, 2.2, 18.05], [-2.65, 6.13, 20.12], [-0.16, 5.99, 20.24], [-2.34, 1.87, 20.29], [-12.8, 2.1, 20.32], [-5.3, 0.21, 21.03], [-3.18, 0.09, 21.09], [-3.27, 3.94, 21.53], [-5.82, 4.0, 21.51], [-2.54, 7.76, 23.1], [-6.41, 7.8, 23.37], [-6.4, 3.93, 23.58], [-2.17, 4.07, 23.85], [-3.54, 5.86, 23.78], [-5.64, 5.68, 24.56], [-3.41, 1.95, 24.18], [-5.81, 2.17, 24.53], [-9.11, 6.22, 6.85], [-6.87, 5.83, 7.73], [-8.76, 1.84, 7.18], [-6.65, 1.88, 7.92], [-11.72, 0.06, 7.78], [-9.57, 0.03, 7.99], [-9.45, 4.12, 8.2], [-12.06, 3.83, 8.55], [-9.02, 7.84, 10.08], [-12.87, 7.83, 10.13], [-12.8, 3.99, 10.55], [-8.52, 4.07, 10.62], [-9.61, 5.99, 11.33], [-11.95, 5.76, 11.38], [-9.72, 1.98, 11.39], [-12.21, 2.17, 11.52], [-9.03, 6.13, 13.6], [-6.54, 5.9, 13.74], [-8.75, 1.79, 13.76], [-6.43, 2.03, 13.77], [-11.71, 0.14, 14.53], [-9.59, 0.04, 14.63], [-9.64, 3.93, 14.83], [-12.16, 3.87, 15.0], [-8.99, 7.8, 16.65], [-12.87, 7.86, 16.82], [-12.82, 3.97, 17.03], [-8.54, 4.07, 17.13], [-9.66, 5.96, 17.88], [-11.98, 5.72, 17.9], [-9.71, 1.98, 17.92], [-12.19, 2.2, 18.05], [-9.08, 6.11, 20.15], [-6.6, 6.03, 20.22], [-8.75, 1.84, 20.31], [-6.4, 2.11, 20.31], [-11.72, 0.2, 21.07], [-9.59, 0.07, 21.13], [-9.65, 3.9, 21.56], [-12.19, 3.97, 21.55], [-8.96, 7.75, 23.15], [-12.78, 7.81, 23.45], [-0.03, 3.96, 23.61], [-8.55, 3.94, 23.9], [-9.88, 5.76, 23.8], [-11.99, 5.68, 24.57], [-10.03, 1.92, 24.09], [-12.4, 2.19, 24.63], [-0.35, 1.12, 50.76], [-0.4, 6.69, 49.22], [-11.02, 2.42, 49.38], [-0.37, 3.97, 47.49], [-11.0, -0.01, 47.56], [-0.34, 1.51, 45.73], [-11.04, 5.24, 45.81], [-0.37, 6.73, 44.01], [-11.01, 2.8, 44.01], [-0.35, 4.11, 42.26], [-10.99, 0.18, 42.26], [-0.33, 1.49, 40.51], [-11.03, 5.42, 40.51], [-0.37, 6.73, 38.76], [-11.01, 2.8, 38.76], [-0.35, 4.11, 37.01], [-10.99, 0.18, 37.01], [-0.33, 1.49, 35.26], [-11.03, 5.42, 35.26], [-0.37, 6.73, 33.52], [-11.01, 2.8, 33.52], [-0.37, 4.24, 31.76], [-11.0, 0.15, 31.8], [-0.31, 1.71, 29.96], [-11.03, 5.55, 30.09], [-0.4, 7.07, 28.14], [-10.93, 2.84, 28.32], [-10.9, 0.46, 26.93], [-8.89, 1.12, 50.76], [-8.94, 6.69, 49.22], [-6.75, 2.42, 49.38], [-8.91, 3.97, 47.49], [-6.74, -0.01, 47.56], [-8.88, 1.51, 45.73], [-6.77, 5.24, 45.81], [-8.91, 6.73, 44.01], [-6.74, 2.8, 44.01], [-8.89, 4.11, 42.26], [-6.72, 0.18, 42.26], [-8.87, 1.49, 40.51], [-6.76, 5.42, 40.51], [-8.91, 6.73, 38.76], [-6.74, 2.8, 38.76], [-8.89, 4.11, 37.01], [-6.72, 0.18, 37.01], [-8.87, 1.49, 35.26], [-6.76, 5.42, 35.26], [-8.91, 6.73, 33.52], [-6.74, 2.8, 33.52], [-8.88, 4.27, 31.73], [-6.68, 0.15, 31.8], [-8.84, 1.67, 30.02], [-6.74, 5.53, 30.07], [-8.92, 6.9, 28.34], [-6.74, 2.83, 28.34], [-6.77, 0.44, 26.93], [-4.62, 1.12, 50.76], [-4.67, 6.69, 49.22], [-2.49, 2.42, 49.38], [-4.64, 3.97, 47.49], [-2.47, -0.01, 47.56], [-4.61, 1.51, 45.73], [-2.5, 5.24, 45.81], [-4.64, 6.73, 44.01], [-2.47, 2.8, 44.01], [-4.62, 4.11, 42.26], [-2.45, 0.18, 42.26], [-4.6, 1.49, 40.51], [-2.5, 5.42, 40.51], [-4.64, 6.73, 38.76], [-2.47, 2.8, 38.76], [-4.62, 4.11, 37.01], [-2.45, 0.18, 37.01], [-4.6, 1.49, 35.26], [-2.5, 5.42, 35.26], [-4.64, 6.73, 33.52], [-2.47, 2.8, 33.52], [-4.6, 4.25, 31.75], [-2.43, 0.17, 31.8], [-4.57, 1.69, 29.96], [-2.49, 5.59, 30.09], [-4.57, 7.05, 28.16], [-2.44, 2.93, 28.3], [-2.42, 0.64, 26.83]], "largest_force_eV_per_A": 0.05}, "notes_on_the_results": {"warnings": ["PbSe's bare levels, and so the dipole, are those of its partly filled plane, and may be far from a real surface's. So may the line-up, where the crystals hardly bond.", "Spin–orbit coupling may close or invert PbSe's gap, so its edges may be out by a few tenths of an eV.", "The comparison with measurements had no search of the whole zone, and took every spin–orbit shift from r²SCAN, so it doesn't test how the edges of PbSe are found here."]}, "run_times": ["structure search with the learned potential PET-MAD and D3 (180 atoms): 278 s on 16 vCPUs (AMD EPYC).", "r²SCAN+rVV10 potentials and edges of a bulk crystal in our DFT code, 2 runs (2 to 16 atoms): 4 to 14 s each on 16 vCPUs (AMD EPYC).", "HSE06 band edges of a bulk crystal in our DFT code, 2 runs (2 to 16 atoms): 6 to 9 s each on 16 vCPUs (AMD EPYC).", "r²SCAN+rVV10 relaxation of a slab in our DFT code, 3 runs (84 to 180 atoms): 157 to 907 s each on 16 vCPUs (Intel Xeon).", "r²SCAN+rVV10 single point of a slab in our DFT code, 3 runs (84 to 180 atoms): 73 to 720 s each on 16 vCPUs (Intel Xeon).", "HSE06 band edges of Ag₂ZnSiS₄, at listed points and over the zone, in our DFT code (16 atoms): 18 s on 16 vCPUs (AMD EPYC).", "HSE06 band edges of PbSe, at listed points and over the zone, in our DFT code (2 atoms): 9 s on 16 vCPUs (Intel Xeon).", "HSE06 band edges of PbSe over the zone, without and with spin–orbit coupling, each started from r²SCAN, in our DFT code (2 atoms): 41 s on 16 vCPUs (Intel Xeon)."]}